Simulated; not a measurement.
{"series": "Local modes of O_C–H_i in 4H-SiC, by charge", "what_changes": "the charge", "about": "These values are gathered from the members' own records, and the series may have further members that aren't given here. A pair of members is compared in the methods that have both. The methods disagree on it if two put it in opposite orders, each by more than any stated margin, and it's otherwise too close to tell if one is within that margin. Signs are counted likewise. A percentage is null where the mean size is within the margin. Agreement between methods doesn't show that they're right.", "quantities": [{"quantity": "the harmonic wavenumber of the highest local vibrational mode of the defect's light atoms and their neighbours, in cm⁻¹", "methods_and_checks": ["Plane-wave PAW DFT in VASP, by finite displacements, in cells of 64 to 224 sites. Each method relaxes the defect itself, on one fixed lattice. A mode counts as local only outside the host's phonon bands, so a defect with none may still vibrate faster than one whose mode lies in a gap between them. Another method's value is for the mode that is highest in r²SCAN, though it may not be that method's own highest. It's r²SCAN's value times their ratio, which may be from a smaller cell or fewer k-points. A small v is a vacancy. For modes of H, r²SCAN passed a check against 43 measured lines, mostly stretches, in Si, Ge, III–V and II–VI compounds and oxides. Taking the anharmonic fundamental where one is given, it was 3.3% off on average and 12% at worst, and its changes between defects in one host were 15% off, with the right sign in all 61 that were over 3%. Ten of those stretches have only a harmonic value, which was 5% too high on average. With the same anharmonic shifts, HSE06 was about 4% off (mostly too high), PBEsol 6% (mostly too low) and RPBE 3%."], "members": [{"member": "-1", "note": "In r²SCAN it lies 98% above the host's phonon bands. The light atom with the largest share is H (98%), which is nearest to Si at 1.62 Å and Si at 1.64 Å.", "r²SCAN": 1893.0, "HSE06": 1877.0, "PBEsol": 1801.0, "RPBE": 1826.0}, {"member": "+1", "note": "In r²SCAN it lies 131% above the host's phonon bands. The light atom with the largest share is H (97%), which is nearest to Si at 1.49 Å and Si at 1.77 Å. Its form may be metastable in r²SCAN.", "r²SCAN": 2210.0, "HSE06": 2275.0, "PBEsol": 2091.0, "RPBE": 2081.0}], "agreement": {"margin": 10.0, "all methods": {"on_each_member's_sign": {"agree": 2, "disagree": 0}, "on_each_pair's_order": {"agree": 1, "disagree": 0}}, "HSE06 against r²SCAN": {"on_each_member's_sign": {"agree": 2, "disagree": 0}, "on_each_pair's_order": {"agree": 1, "disagree": 0}, "mean_difference": 24.5, "mean_absolute_difference_as_percent_of_the_mean_size": 2.0, "mean_absolute_difference_in_changes_between_members_as_percent_of_their_mean_size": 25.6}, "PBEsol against r²SCAN": {"on_each_member's_sign": {"agree": 2, "disagree": 0}, "on_each_pair's_order": {"agree": 1, "disagree": 0}, "mean_difference": -106.0, "mean_absolute_difference_as_percent_of_the_mean_size": 5.1, "mean_absolute_difference_in_changes_between_members_as_percent_of_their_mean_size": 8.5}, "RPBE against r²SCAN": {"on_each_member's_sign": {"agree": 2, "disagree": 0}, "on_each_pair's_order": {"agree": 1, "disagree": 0}, "mean_difference": -98.0, "mean_absolute_difference_as_percent_of_the_mean_size": 4.8, "mean_absolute_difference_in_changes_between_members_as_percent_of_their_mean_size": 19.6}}}]}